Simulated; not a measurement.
{"material": "amorphous Ge₃₈Se₃₈.₄Te₂₃.₆", "family": "chalcogenide glasses", "design": {"Ge": 38, "As": 0, "Sb": 0, "Si": 0, "Ga": 0, "chalcogens": {"Se": 62, "Te": 38}}, "nominal_atomic_percent": {"Ge": 38, "Se": 38.44, "Te": 23.56}, "method": "One small cell of this glass, which a learned potential quenched from the melt. r²SCAN-D3 in the DFT code relaxed the atoms without spin, in a cell whose volume the potential had set, and HSE06 was run on the result. A gap lies between a cell's highest filled and lowest empty levels at Γ. The gap without tail states leaves about four orbitals per hundred atoms out of each band. The formation energy is from the elements' crystals, with no correction. The quench is many orders of magnitude faster than any real melt's, and the glass has no hydrogen or pores, so a deposited film may be denser or lighter. This composition may crystallise or unmix when it is really melted. In tests r²SCAN-D3 lowered the potential's resting cells by 20 to 75 meV/atom, so the potential's structures are approximate.", "check_against_measurements": "None of these values has been checked against measurements.", "atoms_in_the_cell": {"Ge": 30, "Se": 31, "Te": 19}, "shows_crystalline_order": false, "formation_energy_ev_per_atom": -0.097, "r2scan_gap_ev": 0.606, "r2scan_gap_without_tail_states_ev": 1.093, "hse06_gap_ev": 0.896, "hse06_gap_without_tail_states_ev": 1.487, "relaxation": {"converged": true, "steps": 19, "energy_change_ev": -2.469, "largest_force_left_ev_per_angstrom": 0.036}, "structure_from_the_learned_potential": {"cubic_cell_side_angstrom": 13.577, "positions_angstrom": {"Ge": [[2.699, 6.485, 6.846], [5.115, 9.075, 8.625], [10.059, 4.286, 5.0], [3.123, 11.385, 10.432], [12.055, 6.106, 11.631], [5.065, 11.705, 13.463], [10.83, 9.128, 13.304], [5.474, 4.809, 11.586], [10.007, 0.481, 13.528], [1.882, 10.131, 7.405], [7.42, 4.977, 9.11], [6.844, 12.172, 8.731], [6.893, 0.917, 11.661], [13.421, 3.118, 6.579], [13.509, 8.091, 5.528], [1.62, 4.23, 1.351], [7.302, 1.588, 5.151], [3.324, 5.554, 0.035], [5.677, 8.509, 1.813], [4.327, 0.808, 6.439], [11.989, 11.531, 6.483], [8.952, 2.427, 2.01], [0.861, 3.322, 10.178], [9.925, 9.593, 4.979], [7.965, 7.325, 4.41], [8.95, 9.868, 1.304], [9.936, 12.135, 11.112], [0.491, 7.788, 0.357], [2.686, 0.582, 12.803], [2.033, 1.607, 3.61]], "Se": [[11.116, 9.154, 6.983], [8.76, 13.479, 9.452], [10.64, 0.756, 2.186], [1.049, 7.893, 8.015], [5.476, 4.534, 0.348], [4.176, 10.381, 6.855], [6.869, 1.651, 2.799], [2.334, 11.741, 12.728], [7.289, 9.89, 9.201], [1.166, 11.633, 9.072], [7.601, 9.446, 5.414], [2.369, 1.384, 10.607], [4.866, 13.007, 9.868], [12.873, 9.78, 0.828], [10.095, 7.832, 3.351], [10.492, 6.737, 13.297], [7.347, 8.385, 0.17], [3.833, 9.131, 10.611], [5.968, 6.682, 3.33], [3.801, 0.151, 4.064], [12.272, 5.007, 5.655], [3.228, 5.471, 11.21], [10.677, 11.684, 4.347], [7.092, 6.43, 11.041], [5.639, 2.936, 6.102], [11.676, 13.549, 11.958], [8.422, 5.661, 6.06], [9.701, 4.562, 2.637], [0.393, 7.501, 11.564], [8.76, 2.497, 13.118], [4.931, 0.683, 0.095]], "Te": [[10.975, 6.325, 9.276], [5.844, 2.855, 9.893], [3.193, 8.105, 0.68], [9.875, 3.873, 9.485], [5.179, 10.948, 2.49], [2.389, 7.334, 4.418], [8.237, 12.064, 13.233], [6.624, 12.752, 6.106], [0.721, 10.726, 5.123], [13.211, 5.851, 1.876], [5.238, 6.721, 7.506], [12.537, 1.961, 8.728], [2.236, 3.915, 7.381], [1.014, 1.515, 1.079], [13.46, 1.076, 4.969], [9.78, 1.853, 5.859], [10.788, 9.745, 10.72], [2.914, 4.056, 3.645], [12.82, 3.732, 12.351]]}}, "structure_relaxed_by_dft": {"cubic_cell_side_angstrom": 13.577, "positions_angstrom": {"Ge": [[2.852, 6.571, 6.815], [5.133, 9.032, 8.454], [10.272, 4.306, 4.951], [3.222, 11.436, 10.263], [12.091, 6.012, 11.847], [5.0, 11.48, 13.443], [10.707, 9.229, 13.294], [5.178, 4.56, 11.87], [9.964, 0.602, 13.418], [1.846, 10.132, 7.198], [7.536, 5.135, 9.606], [6.9, 12.175, 8.546], [6.718, 0.939, 11.671], [0.105, 3.056, 6.567], [0.08, 7.869, 5.065], [0.884, 4.308, 1.585], [7.431, 1.684, 5.277], [2.711, 5.333, 0.049], [5.573, 8.574, 1.855], [4.281, 0.815, 6.317], [11.93, 11.523, 6.594], [9.076, 2.466, 2.091], [0.701, 3.552, 10.329], [9.758, 9.624, 5.156], [7.978, 7.202, 4.323], [8.97, 10.089, 1.454], [9.843, 12.033, 11.004], [0.545, 8.216, 0.502], [2.712, 0.647, 12.834], [2.283, 1.677, 3.368]], "Se": [[11.008, 9.217, 7.08], [8.895, 13.302, 9.198], [10.79, 0.795, 2.019], [1.08, 7.947, 7.875], [4.632, 3.959, 0.526], [4.172, 10.271, 6.66], [6.978, 1.78, 2.921], [2.443, 11.789, 12.522], [7.299, 9.901, 8.958], [1.355, 11.804, 8.827], [7.41, 9.253, 5.333], [2.166, 1.472, 10.732], [4.973, 13.098, 9.722], [12.756, 10.135, 0.731], [10.07, 7.953, 3.38], [10.417, 6.858, 13.301], [7.329, 8.679, 0.248], [3.852, 9.181, 10.434], [6.04, 6.564, 3.137], [4.148, 0.311, 3.85], [12.52, 4.97, 5.546], [3.059, 5.412, 11.213], [10.397, 11.785, 4.6], [7.108, 5.894, 11.904], [5.758, 2.909, 6.323], [11.497, 0.05, 11.713], [8.542, 5.584, 6.006], [10.032, 4.576, 2.587], [0.434, 7.468, 11.801], [8.66, 2.608, 13.243], [5.03, 0.524, 0.038]], "Te": [[11.405, 6.033, 9.309], [5.786, 2.946, 9.903], [3.413, 8.001, 0.307], [9.878, 3.79, 9.443], [4.825, 10.966, 2.568], [2.665, 7.429, 4.379], [8.274, 12.159, 13.156], [6.595, 12.773, 5.946], [0.575, 10.709, 5.004], [13.254, 6.615, 2.277], [5.295, 6.505, 7.945], [12.71, 1.952, 8.664], [2.37, 4.028, 7.453], [1.041, 0.751, 1.234], [0.382, 0.946, 5.074], [10.016, 1.822, 5.651], [10.653, 9.639, 10.661], [2.78, 4.206, 3.545], [12.6, 3.594, 12.552]]}}, "run_times": ["a learned potential's quench at 0.5 K/ps in LAMMPS, 4 melts to a run, 4 runs (399 to 401 atoms): 5,169 to 6,499 s each on 4 vCPUs (AMD EPYC, Intel Xeon).", "a learned potential's quench of 6 small cells in LAMMPS (81 atoms): 322 s on 4 vCPUs (AMD EPYC).", "r²SCAN-D3 relaxation, 6 runs (80 to 81 atoms): 120 to 263 s each on 16 vCPUs (AMD EPYC, Intel Xeon).", "r²SCAN-D3 single point, 6 runs (80 to 81 atoms): 12 to 32 s each on 16 vCPUs (AMD EPYC, Intel Xeon).", "HSE06 single point, 6 runs (80 to 81 atoms): 36 to 75 s each on 16 vCPUs (AMD EPYC, Intel Xeon)."]}